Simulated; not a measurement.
{"material": "amorphous Ge₂₀As₇Se₇₃", "family": "chalcogenide glasses", "design": {"Ge": 20, "As": 7, "Sb": 0, "Si": 0, "Ga": 0, "chalcogens": {"Se": 100}}, "nominal_atomic_percent": {"Ge": 20, "As": 7, "Se": 73.0}, "method": "One small cell of this glass, which a learned potential quenched from the melt. r²SCAN-D3 in the DFT code relaxed the atoms without spin, in a cell whose volume the potential had set, and HSE06 was run on the result. A gap lies between a cell's highest filled and lowest empty levels at Γ. The gap without tail states leaves about four orbitals per hundred atoms out of each band. The formation energy is from the elements' crystals, with no correction. The quench is many orders of magnitude faster than any real melt's, and the glass has no hydrogen or pores, so a deposited film may be denser or lighter. This composition may crystallise or unmix when it is really melted. In tests r²SCAN-D3 lowered the potential's resting cells by 20 to 75 meV/atom, so the potential's structures are approximate.", "check_against_measurements": "None of these values has been checked against measurements.", "atoms_in_the_cell": {"As": 6, "Ge": 16, "Se": 59}, "shows_crystalline_order": false, "formation_energy_ev_per_atom": -0.1, "r2scan_gap_ev": 0.317, "r2scan_gap_without_tail_states_ev": 1.715, "hse06_gap_ev": 0.572, "hse06_gap_without_tail_states_ev": 2.248, "relaxation": {"converged": true, "steps": 24, "energy_change_ev": -1.798, "largest_force_left_ev_per_angstrom": 0.036}, "structure_from_the_learned_potential": {"cubic_cell_side_angstrom": 13.802, "positions_angstrom": {"As": [[3.938, 9.237, 9.176], [9.151, 12.351, 7.296], [9.67, 9.453, 9.137], [3.168, 12.151, 7.547], [8.432, 1.698, 2.742], [1.436, 7.014, 2.454]], "Ge": [[11.93, 1.806, 8.228], [10.085, 0.473, 10.307], [0.583, 0.062, 13.203], [11.065, 7.083, 7.484], [8.306, 7.887, 12.748], [7.375, 4.855, 0.796], [7.674, 12.035, 3.993], [12.296, 9.076, 2.307], [4.263, 5.537, 2.526], [1.728, 0.448, 5.227], [12.201, 1.161, 4.429], [11.412, 0.797, 0.081], [11.905, 7.465, 13.177], [5.826, 9.792, 12.653], [7.146, 5.595, 4.446], [3.284, 13.521, 11.12]], "Se": [[10.407, 2.763, 9.816], [12.441, 12.612, 4.776], [4.358, 13.128, 13.234], [12.707, 12.716, 0.671], [0.205, 8.505, 12.814], [6.444, 7.726, 5.243], [2.055, 4.68, 2.406], [10.916, 1.957, 2.27], [6.861, 8.507, 10.936], [7.035, 8.892, 0.703], [4.171, 12.624, 3.121], [0.489, 2.264, 4.334], [5.528, 10.933, 4.043], [3.567, 7.57, 7.463], [8.065, 10.201, 7.463], [13.41, 6.575, 10.181], [8.078, 13.236, 1.975], [5.359, 4.114, 4.072], [3.473, 9.401, 12.764], [9.548, 0.038, 12.602], [9.318, 10.272, 4.182], [1.9, 10.45, 8.693], [6.404, 12.071, 12.377], [11.681, 6.88, 1.649], [8.66, 5.54, 12.699], [1.154, 12.52, 11.321], [8.638, 4.757, 6.099], [7.612, 13.513, 5.835], [11.684, 9.365, 7.77], [3.657, 7.763, 3.115], [10.774, 2.014, 6.128], [0.898, 12.303, 4.151], [0.201, 2.84, 8.226], [10.343, 9.1, 12.445], [7.108, 3.087, 7.076], [10.432, 6.55, 5.293], [7.46, 2.471, 0.696], [8.155, 13.361, 9.258], [11.974, 5.558, 11.764], [2.408, 0.603, 0.752], [4.68, 12.77, 9.334], [10.458, 10.605, 2.143], [12.771, 5.486, 8.197], [4.047, 0.62, 4.635], [1.575, 0.24, 7.608], [13.044, 1.97, 12.609], [2.864, 2.054, 10.712], [6.7, 4.145, 9.113], [5.792, 6.883, 7.356], [9.235, 7.077, 8.983], [3.162, 7.863, 11.0], [6.56, 2.279, 10.56], [12.008, 13.416, 9.215], [13.096, 9.044, 4.563], [0.373, 9.822, 0.966], [8.555, 5.851, 2.575], [4.718, 2.924, 11.863], [5.148, 5.543, 0.329], [0.381, 6.97, 4.642]]}}, "structure_relaxed_by_dft": {"cubic_cell_side_angstrom": 13.802, "positions_angstrom": {"As": [[3.747, 9.19, 9.018], [9.104, 12.634, 7.311], [9.58, 9.536, 8.988], [3.09, 12.261, 7.629], [8.475, 1.501, 2.846], [1.363, 6.832, 1.977]], "Ge": [[12.055, 1.957, 7.95], [10.302, 0.787, 10.168], [0.835, 0.011, 13.473], [10.892, 7.085, 7.246], [8.378, 7.692, 12.874], [7.521, 4.731, 1.006], [7.61, 11.975, 4.151], [12.154, 8.9, 2.671], [4.185, 5.491, 2.284], [1.719, 0.502, 4.975], [12.175, 1.11, 4.249], [11.678, 0.8, 0.026], [12.021, 7.613, 13.205], [5.983, 9.615, 12.595], [6.99, 5.462, 4.709], [3.357, 13.319, 11.305]], "Se": [[10.656, 3.058, 9.531], [12.505, 12.69, 5.035], [4.844, 12.99, 13.153], [12.813, 12.726, 0.835], [13.797, 9.199, 13.048], [6.618, 7.739, 5.34], [2.122, 4.472, 1.857], [10.892, 1.966, 2.191], [6.857, 8.02, 11.061], [7.117, 8.79, 0.762], [4.202, 12.617, 2.879], [0.427, 2.161, 3.847], [5.474, 10.923, 3.989], [3.444, 7.366, 7.498], [7.898, 10.538, 7.466], [13.676, 6.622, 10.119], [8.079, 13.079, 2.067], [5.02, 4.282, 4.144], [3.584, 9.673, 12.525], [9.776, 0.35, 12.461], [9.333, 10.382, 4.674], [1.736, 10.543, 8.477], [6.693, 11.8, 12.063], [11.651, 6.826, 1.601], [8.999, 5.395, 13.058], [1.22, 12.359, 11.597], [8.046, 4.214, 6.453], [7.421, 13.614, 5.868], [11.52, 9.374, 7.538], [3.548, 7.746, 2.539], [10.736, 1.976, 5.923], [0.863, 12.184, 4.303], [0.381, 2.944, 7.702], [10.296, 8.996, 12.379], [6.151, 3.112, 7.385], [10.587, 5.977, 5.309], [7.351, 2.335, 0.929], [8.267, 13.712, 9.309], [12.519, 5.652, 11.946], [2.736, 0.63, 0.776], [4.624, 12.702, 9.317], [10.446, 10.519, 2.488], [12.79, 5.766, 8.137], [4.006, 0.65, 4.356], [1.609, 0.847, 7.37], [13.395, 2.008, 12.82], [2.855, 1.794, 10.764], [5.716, 4.447, 9.258], [5.818, 7.22, 7.473], [9.052, 7.207, 8.764], [3.132, 7.969, 10.991], [6.338, 3.037, 11.044], [12.186, 13.641, 9.054], [13.377, 8.567, 4.698], [0.339, 9.683, 1.529], [8.524, 5.712, 2.905], [4.318, 2.898, 12.205], [5.401, 5.385, 0.248], [0.425, 6.434, 4.182]]}}, "run_times": ["a learned potential's quench at 0.5 K/ps in LAMMPS, 4 melts to a run, 4 runs (400 atoms): 6,047 to 6,236 s each on 4 vCPUs (AMD EPYC).", "a learned potential's quench of 6 small cells in LAMMPS (81 atoms): 169 s on 4 vCPUs (AMD EPYC).", "r²SCAN-D3 relaxation, 6 runs (77 to 81 atoms): 251 to 794 s each on 16 vCPUs (Intel Xeon).", "r²SCAN-D3 single point, 6 runs (77 to 81 atoms): 13 to 31 s each on 16 vCPUs (Intel Xeon).", "HSE06 single point, 6 runs (77 to 81 atoms): 60 to 91 s each on 16 vCPUs (Intel Xeon)."]}